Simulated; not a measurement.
{"material": "I4/m Zr₅Te₄(110) on P-3m1 CaI₂(0001)", "family": "metals on semiconductors and insulators", "design": {"substrate": "CaI2", "film": "Zr5Te4", "fit": 1}, "method": "One abrupt interface between two stoichiometric slabs in vacuum, at 0 K, with the film strained to the substrate. Indices are on the axes of each space group's standard setting. Each crystal was relaxed beforehand in r²SCAN+rVV10 in VASP. The learned potential PET-MAD ranked its faces and endings, and with D3 chose the arrangement, and but for magnetic metals and some other magnets set the film's thinning and inner displacements and each slab's far face, which DFT holds as they are. r²SCAN+rVV10 in our DFT code (PAW, 480 eV, dipole correction) relaxed up to 6 Å on each side of the interface, and the same atoms of each slab alone, for up to three pairs of endings. The values are those of the pair with the highest work of separation less the cost of its two cuts, which is the potential's less what the bare slabs gain in DFT. Band edges are those of the unstrained bulk crystals in HSE06, plus any spin–orbit shift from r²SCAN in VASP, lined up by the atoms' potentials in each slab's middle, and followed to the interface along any field there.", "check_against_measurements": {"summary": "The barriers were compared with published measurements on 249 pairs, whatever face was measured and with a pair's two barriers related by its measured gap, and were 0.45 eV off for electrons and 0.53 for holes (root mean square), with the largest misses on wide gaps. Their differences between two substrates under one metal beat predicting none, though for electrons only narrowly without the gaps of over 5 eV, but those between two metals on one substrate didn't: they were 0.44 eV off against 0.38, though 70% of those measured at 0.2 eV or more had the right sign. The works were compared with those of 62 pairs, mostly from liquid drops on ceramics or glass and then raised by 28% (the median by which the solid metals' calculated surface energies exceed their liquids' measured surface tensions), and were 0.76 J/m² too high on average, most of all on nitrides, SiC and diamond, and their differences were worse than predicting none (1.04 against 0.54 J/m²). The dipole is unchecked. Where two metals' barriers were calculated to differ by 0.65 eV or more, the measured difference was typically a third of that, so a ranking of metals is the calculation's, and may not hold in real contacts. The 25 electron barriers that were calculated at 0.6 eV or less, with 1.5 eV or more for holes, were 0.5 eV too low on average. About a fifth of the library was added after this comparison: most of its magnets, ordered alloys and semimetals, every crystal of over 24 atoms, and those with Pr, Nd or a noble gas. Eleven electron barriers with those metals, seven of them Cr's, were then 0.77 eV off, or 0.43 without Cr on BN, which was 2.2 eV too low. Three more were stopped unfinished.", "properties": {"electron barrier": {"bar": "missed, with an error in a change of substrate of 0.63 eV, against a bar of 0.40 and 1.31 for predicting no change", "least_change_taken_as_resolved": "0.65 eV"}, "hole barrier": {"bar": "missed, with an error in a change of substrate of 0.80 eV, against a bar of 0.40 and 1.71 for predicting no change", "least_change_taken_as_resolved": "0.8 eV"}}, "failed": {"a barrier's change between two metals on one substrate": "an error of 0.44 eV, against a bar of 0.40 and 0.38 for predicting no change", "work of separation": "an error in a change of 1.04 J/m², against a bar of 0.45 and 0.54 for predicting no change"}}, "known_limit": "Against measurements of liquid metals on crystals with a gap, this method's works of separation did worse than predicting no change. They are those of ideal, clean faces, and can be many times the measured ones, above all on diamond, SiC and nitrides.", "warnings": ["Nothing tests how far the two crystals would react in time, or whether this interface could be grown. Other faces, endings or oxygen contents can give very different values."], "substrate": {"formula": "CaI2", "space_group": "P-3m1", "lattice_lengths_A": [4.473, 4.473, 6.988], "face": "(0001)", "cells_in_the_ending": 1, "outer_planes_before_relaxing": "I, Ca at 1.8 Å", "on_the_relaxed_bare_face": "each element's outermost atom lies at a depth of 0.0 Å for I and 1.8 Å for Ca", "hse06_gap_eV": 4.28, "r2scan_rvv10_gap_without_spin_orbit_coupling_eV": 3.91, "spin_orbit_coupling_included": true, "bare_ionisation_energy_eV": 6.77, "bare_electron_affinity_eV": 2.49}, "film": {"formula": "Zr5Te4", "space_group": "I4/m", "lattice_lengths_A": [10.804, 10.804, 3.87], "face": "(110)", "cells_in_the_ending": 1, "outer_planes_before_relaxing": "ZrTe, Te at 0.8 Å, Zr at 2.1 Å, Zr at 2.5 Å", "on_the_relaxed_bare_face": "each element's outermost atom lies at a depth of 0.0 Å for Te and 0.4 Å for Zr", "note": "The lattice lengths are the unstrained crystal's, and the bare levels the strained film's.", "bare_work_function_eV": 3.65}, "fit": "4 cells of Zr₅Te₄(110) on 7 of CaI₂(0001), with [001] along [1-100], in 121.3 Å² and 135 atoms; the film is strained by +2.5% and +0.1% in the plane and −0.6% along its normal", "values": {"electron_barrier_eV": 0.85, "hole_barrier_eV": 3.43, "work_of_separation_J_per_m2": 0.22, "shortest_distance_across_A": 3.62, "interface_dipole_eV": 0.31}, "standard_errors": {}, "definitions": {"electron_barrier_eV": "The substrate's conduction edge less the Fermi level.", "hole_barrier_eV": "The Fermi level less the substrate's valence edge.", "work_of_separation_J_per_m2": "The energy to part the interface into two relaxed slabs, with the film still strained.", "shortest_distance_across_A": "The shortest distance between an atom of the substrate and one of the film.", "interface_dipole_eV": "How far joining raises the film's levels against the substrate's, from where a common vacuum level puts them."}, "search": ["the learned potential PET-MAD, with D3's dispersion, relaxed 32 placings, and has a work of separation of 0.30 J/m² for this one", "CaI₂ ends, before relaxing and in one cell of its face, in I, Ca at 1.8 Å", "Zr₅Te₄ ends, before relaxing and in one cell of its face, in ZrTe, Te at 0.8 Å, Zr at 2.1 Å, Zr at 2.5 Å"], "other_endings": [], "bonding": "shortest distance across 3.62 Å (Zr–I, the film's atom first); contacts within 1.17 times their covalent radii and 0.7 Å of both atoms' shortest: Zr–I 0.8 per nm² at 3.62 Å", "structure": {"cell_A": [[0.0, 7.747, 0.0], [-15.654, -3.873, 0.0], [0.0, 0.0, 48.0]], "symbols": "I Ca I I Ca I I Ca I I Ca I I Ca I I Ca I I Ca I I Ca I I Ca I I Ca I I Ca I I Ca I I Ca I I Ca I I Ca I I Ca I I Ca I I Ca I I Ca I I Ca I I Ca I Te Zr Te Zr Zr Zr Te Zr Te Te Zr Te Zr Zr Zr Te Zr Te Te Zr Te Zr Zr Zr Te Zr Te Te Zr Te Zr Zr Zr Te Zr Te Te Zr Te Zr Zr Zr Te Zr Te Te Zr Te Zr Zr Zr Te Zr Te Te Zr Te Zr Zr Zr Te Zr Te Te Zr Te Zr Zr Zr Te Zr Te", "substrate_atoms": 63, "positions_from_the_learned_potential_A": [[-11.18, 1.29, 7.33], [-13.42, -0.0, 9.09], [-13.42, 2.58, 10.87], [-11.18, 1.29, 14.34], [-13.42, -0.0, 16.11], [-13.42, 2.58, 17.89], [-11.27, 1.34, 21.32], [-13.42, 0.04, 23.12], [-13.59, 2.73, 24.88], [-6.71, 1.29, 7.33], [-8.95, -0.0, 9.09], [-8.95, 2.58, 10.87], [-6.71, 1.29, 14.34], [-8.95, -0.0, 16.11], [-8.95, 2.58, 17.89], [-6.74, 1.14, 21.17], [-8.98, -0.06, 22.92], [-8.93, 2.48, 24.78], [-8.95, 5.16, 7.33], [-11.19, 3.87, 9.09], [-11.18, -1.29, 10.87], [-8.95, 5.16, 14.34], [-11.18, 3.87, 16.11], [-11.18, -1.29, 17.89], [-9.03, 5.1, 21.22], [-11.21, 3.9, 23.08], [-11.11, -1.24, 24.8], [-2.24, 1.29, 7.33], [-4.48, -0.0, 9.09], [-4.47, 2.58, 10.87], [-2.24, 1.29, 14.34], [-4.47, -0.0, 16.11], [-4.47, 2.58, 17.89], [-2.22, 1.3, 21.26], [-4.49, -0.13, 22.9], [-4.53, 2.44, 24.56], [-4.47, 5.16, 7.33], [-6.71, 3.87, 9.09], [-6.71, -1.29, 10.87], [-4.47, 5.16, 14.34], [-6.71, 3.87, 16.11], [-6.71, -1.29, 17.89], [-4.47, 5.06, 21.2], [-6.77, 3.75, 22.84], [-6.78, -1.51, 24.79], [-13.42, -2.58, 7.33], [-0.0, 7.74, 9.09], [-0.0, 2.58, 10.87], [-13.42, -2.58, 14.34], [0.0, 0.0, 16.11], [0.0, 2.58, 17.89], [-13.47, -2.52, 21.37], [-0.09, 0.05, 23.04], [-15.62, -1.18, 25.05], [-0.0, 5.16, 7.33], [-2.24, 3.87, 9.09], [-2.24, 6.46, 10.87], [0.0, 5.16, 14.34], [-2.24, 3.87, 16.11], [-2.24, 6.46, 17.89], [-15.64, 1.3, 21.35], [-2.25, 3.87, 23.02], [-2.29, 6.44, 24.81], [-0.12, 7.03, 40.67], [-5.8, -0.71, 40.28], [-3.64, 1.23, 39.87], [-0.96, 1.22, 38.62], [-14.1, -0.71, 38.08], [-3.74, -0.71, 37.66], [-1.05, 7.02, 36.41], [-14.57, -2.65, 35.71], [-4.52, 1.24, 35.61], [-0.2, 1.2, 33.07], [-5.8, 1.2, 32.96], [-3.66, -0.72, 32.26], [-0.96, 6.98, 31.01], [-14.1, -2.69, 30.57], [-3.73, 1.22, 30.06], [-1.04, 1.15, 28.8], [-14.52, 3.09, 28.3], [-4.56, -0.69, 28.04], [-7.95, 1.22, 40.67], [-13.62, 1.22, 40.28], [-11.47, 3.16, 39.87], [-8.79, 3.15, 38.62], [-6.27, 5.1, 38.08], [-11.57, 1.23, 37.66], [-8.88, 1.21, 36.41], [-6.74, 3.16, 35.71], [-12.34, 3.17, 35.61], [-8.02, 3.13, 33.07], [-13.63, 3.14, 32.96], [-11.49, 1.19, 32.25], [-8.79, 1.21, 31.01], [-6.28, 3.17, 30.6], [-11.57, 3.11, 30.04], [-8.86, 3.17, 28.81], [-6.72, 1.23, 28.39], [-12.38, 1.12, 28.04], [-0.12, 3.16, 40.67], [-5.8, 3.16, 40.28], [-3.64, 5.1, 39.87], [-0.96, 5.09, 38.62], [-14.1, 3.16, 38.08], [-3.74, 3.17, 37.66], [-1.05, 3.15, 36.41], [-14.57, 1.23, 35.71], [-4.52, 5.11, 35.61], [-0.2, 5.07, 33.07], [-5.8, 5.07, 32.96], [-3.65, 3.15, 32.26], [-0.95, 3.14, 30.99], [-14.11, 1.18, 30.57], [-3.7, 5.11, 30.06], [-1.03, 5.06, 28.76], [-14.59, -0.79, 28.28], [-4.57, 3.18, 28.08], [-7.95, 5.1, 40.67], [-13.62, -2.65, 40.28], [-11.47, -0.71, 39.87], [-8.79, -0.72, 38.62], [-6.27, 1.22, 38.08], [-11.57, -2.64, 37.66], [-8.88, 5.08, 36.41], [-6.74, -0.71, 35.71], [-12.34, -0.7, 35.61], [-8.02, -0.74, 33.07], [-13.63, -0.74, 32.96], [-11.49, -2.69, 32.25], [-8.8, 5.09, 31.02], [-6.27, -0.73, 30.58], [-11.55, -0.77, 30.07], [-8.87, -0.72, 28.79], [-6.72, 5.13, 28.32], [-12.4, -2.69, 28.04]], "relaxed_positions_A": [[-11.18, 1.29, 7.33], [-13.42, -0.0, 9.09], [-13.42, 2.58, 10.87], [-11.18, 1.29, 14.34], [-13.42, 0.0, 16.11], [-13.42, 2.58, 17.89], [-11.25, 1.34, 21.29], [-13.43, 0.05, 23.11], [-13.52, 2.7, 24.82], [-6.71, 1.29, 7.33], [-8.95, -0.0, 9.09], [-8.95, 2.58, 10.87], [-6.71, 1.29, 14.34], [-8.95, 0.0, 16.11], [-8.95, 2.58, 17.89], [-6.75, 1.19, 21.17], [-8.98, -0.02, 22.96], [-8.94, 2.53, 24.77], [-8.95, 5.16, 7.33], [-11.19, 3.87, 9.09], [-11.18, -1.29, 10.87], [-8.95, 5.16, 14.34], [-11.18, 3.87, 16.11], [-11.18, -1.29, 17.89], [-9.02, 5.13, 21.21], [-11.21, 3.91, 23.08], [-11.14, -1.23, 24.78], [-2.24, 1.29, 7.33], [-4.48, -0.0, 9.09], [-4.47, 2.58, 10.87], [-2.24, 1.29, 14.34], [-4.47, 0.0, 16.11], [-4.47, 2.58, 17.89], [-2.23, 1.3, 21.24], [-4.49, -0.11, 22.93], [-4.52, 2.47, 24.57], [-4.47, 5.16, 7.33], [-6.71, 3.87, 9.09], [-6.71, -1.29, 10.87], [-4.47, 5.16, 14.34], [-6.71, 3.87, 16.11], [-6.71, -1.29, 17.89], [-4.47, 5.09, 21.19], [-6.76, 3.79, 22.89], [-6.77, -1.42, 24.74], [-13.42, -2.58, 7.33], [-0.0, 7.74, 9.09], [-0.0, 2.58, 10.87], [-13.42, -2.58, 14.34], [0.0, 0.0, 16.11], [0.0, 2.58, 17.89], [-13.46, -2.52, 21.33], [-0.06, 0.05, 23.06], [-15.65, -1.22, 24.95], [-0.0, 5.16, 7.33], [-2.24, 3.87, 9.09], [-2.24, 6.46, 10.87], [0.0, 5.16, 14.34], [-2.24, 3.87, 16.11], [-2.24, 6.46, 17.89], [-15.65, 1.31, 21.3], [-2.23, 3.88, 23.03], [-2.28, 6.45, 24.8], [-0.15, 7.03, 40.72], [-5.82, -0.71, 40.33], [-3.67, 1.23, 39.92], [-0.99, 1.22, 38.68], [-14.13, -0.71, 38.13], [-3.77, -0.71, 37.71], [-1.08, 7.02, 36.46], [-14.59, -2.65, 35.76], [-4.54, 1.24, 35.66], [-0.22, 1.19, 33.12], [-5.83, 1.2, 33.01], [-3.68, -0.73, 32.32], [-1.01, 7.0, 31.05], [-14.11, -2.68, 30.62], [-3.67, 1.21, 30.13], [-1.03, 1.17, 28.83], [-14.53, 3.1, 28.4], [-4.54, -0.71, 28.08], [-7.97, 1.22, 40.72], [-13.65, 1.22, 40.33], [-11.5, 3.16, 39.92], [-8.82, 3.15, 38.68], [-6.3, 5.1, 38.13], [-11.59, 1.23, 37.71], [-8.9, 1.21, 36.46], [-6.77, 3.16, 35.76], [-12.37, 3.17, 35.66], [-8.05, 3.13, 33.12], [-13.65, 3.14, 33.01], [-11.52, 1.19, 32.31], [-8.84, 1.2, 31.05], [-6.29, 3.15, 30.64], [-11.51, 3.13, 30.11], [-8.86, 3.16, 28.86], [-6.72, 1.23, 28.45], [-12.35, 1.14, 28.09], [-0.15, 3.16, 40.72], [-5.82, 3.16, 40.33], [-3.67, 5.1, 39.92], [-0.99, 5.09, 38.68], [-14.13, 3.16, 38.13], [-3.77, 3.17, 37.71], [-1.08, 3.15, 36.46], [-14.59, 1.22, 35.76], [-4.54, 5.11, 35.66], [-0.22, 5.07, 33.12], [-5.83, 5.07, 33.01], [-3.68, 3.14, 32.31], [-1.01, 3.13, 31.04], [-14.11, 1.18, 30.62], [-3.66, 5.1, 30.13], [-1.03, 5.07, 28.83], [-14.57, -0.75, 28.37], [-4.54, 3.17, 28.14], [-7.97, 5.09, 40.72], [-13.65, -2.65, 40.33], [-11.5, -0.71, 39.92], [-8.82, -0.72, 38.68], [-6.3, 1.22, 38.13], [-11.59, -2.64, 37.71], [-8.9, 5.08, 36.46], [-6.77, -0.71, 35.76], [-12.37, -0.7, 35.66], [-8.05, -0.74, 33.12], [-13.65, -0.74, 33.01], [-11.52, -2.69, 32.31], [-8.85, 5.09, 31.05], [-6.28, -0.73, 30.63], [-11.49, -0.76, 30.13], [-8.86, -0.72, 28.83], [-6.73, 5.09, 28.41], [-12.38, -2.68, 28.09]], "largest_force_eV_per_A": 0.066}, "run_times": ["structure search with the learned potential PET-MAD and D3 (135 atoms): 113 s on 16 vCPUs (AMD EPYC).", "r²SCAN+rVV10 potentials and edges of a bulk crystal in our DFT code (3 atoms): 3 s on 16 vCPUs (AMD EPYC).", "HSE06 band edges of a bulk crystal in our DFT code (3 atoms): 5 s on 16 vCPUs (AMD EPYC).", "r²SCAN+rVV10 relaxation of a slab in our DFT code, 3 runs (63 to 135 atoms): 29 to 955 s each on 16 vCPUs (AMD EPYC, Intel Xeon).", "r²SCAN+rVV10 single point of a slab in our DFT code, 3 runs (63 to 135 atoms): 37 to 414 s each on 16 vCPUs (AMD EPYC, Intel Xeon)."]}